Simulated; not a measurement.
{"title": "Diffusion of I through Pt, as an interstitial", "series": ["I in elemental metals, between the sites", "Light impurities in Pt, between the sites"], "method": "Plane-wave PAW DFT in VASP 6.6.1, in a neutral periodic cell of the ideal crystal, of fixed size, with no spin–orbit coupling. The supercells have no spin, though PBEsol tested the guest's main structures for a moment. The learned potentials PET-OMat-S 1.0 and PET-MAD-S 1.6 proposed structures and shaped the optimiser's steps, and give none of the values. r²SCAN relaxed them with quicker settings: a coarse 2×2×2 k-mesh, a smearing of 0.2 eV, a cutoff of 400 eV, and softer PAW datasets, some with fewer semicore shells. Those also gave the guest's force constants, by central differences with the host held still. Its final energies are single points at 500 eV, with the recommended or harder datasets, on a 5×5×5 mesh in the coarse mesh's density (Harris's energy), extrapolated from a smearing of 0.1 eV to none. For those each structure was given any symmetry that it had within 0.1 Å, and stretched to those datasets' lattice, which was relaxed at 800 eV. r²SCAN+rVV10, PBEsol and RPBE gave single points at those structures on the coarse mesh, stretched to each one's own lattice (for r²SCAN+rVV10 only to first order, by the pressure), and take r²SCAN's correction for the mesh and its force constants. Each relaxed its own gases and elements.", "search": "Between them the potentials found 9 forms and tried 88 paths. r²SCAN's runs on those that could matter numbered 23 for single points, 4 for relaxations and 3 for searches for saddles. Each new saddle that converged was followed down to its ends. Twenty random cases were searched again, harder and from another seed but with the same potentials. They gave no path that was over 0.02 eV (1%) lower. The guest may push out a host atom that stays near, but the crystal has no other defect. In a real film, grain boundaries are often much faster than the lattice.", "definitions": "A migration barrier is the highest saddle of the lowest path found on which the guest can travel without end in those directions, over its lowest form. Directions are on the conventional cell's three axes. The diffusivity is a lone interstitial's, from harmonic transition-state theory for each hop found, summed over the crystal's network of them. It counts only the guest's own vibrations, and leaves out the host's, tunnelling, recrossing, expansion, melting and changes of phase. The theory fails where a barrier is under a few kT, and an error of 0.1 eV is 0.75 decades at 400 °C. The activation energy and D₀ are those of the tangent to ln D against 1/kT. The permeability is the interstitials' steady flux times a film's thickness, with 1 bar of each named gas on one side and no guest on the other. It assumes a dilute solution, surfaces in equilibrium with the gases, and that no compound of the guest forms, so under a reactive gas it's only a coefficient, to be scaled down to the guest's real activity. A relaxation volume is the defect's swelling of the crystal at a fixed shape: the rise in the cell's pressure times its volume, over the bulk modulus for an even scaling of the perfect crystal. A free crystal's can differ much where the crystal is anisotropic or its atoms shift under pressure, and a small one even in sign. The strain energy is roughly what the even swelling would release, and hasn't been taken off.", "known_errors": "We found no sound measurement for this sort of guest and host, so these values are unchecked. In tests, a still finer mesh moved barriers by up to 0.04 eV (3%) in eight cases, harder datasets at 600 eV by up to 0.01 eV (1%) in six, and a self-consistent density by as much in five. The fine mesh's own correction can be 0.2 eV (about 10%), so the path that the coarse one chose may not be quite the lowest. The cell's size wasn't tested. Relaxation volumes come from the coarse mesh, and were up to 12% off for five interstitials, and probably about 20% for copper's vacancy, though one doubtful test gave 50%. A hop that seemed to lie well under the highest had only one single point, which can miss its top.", "doubts": ["In tests with spin in another program, r²SCAN gave this crystal moments, alone or around a vacancy, which are probably an error of that functional. These runs leave them out.", "Some of these results are doubtful; see the notes after them."], "host": {"name": "Pt", "structure": "face-centred cubic", "space_group": "Fm-3m (225)", "r²SCAN lattice constants, Å": [3.944, 3.944, 3.944], "r²SCAN bulk modulus, under a uniform stretch with no relaxation, GPa": 271, "supercell": "108 sites, about 12 Å or more from their images"}, "traps": "In r²SCAN, a vacancy binds this guest by 5.47 eV. With vacancies in equilibrium, r²SCAN has only about 10^-37 of the guests as interstitials at 400 °C. So a measured diffusivity would be that much lower, unless the guest moves faster with vacancies, which wasn't calculated. Such traps lower the effective diffusivity, but not the steady permeation by interstitials.", "values": {"migration barrier in all three dimensions, eV": {"static": {"r²SCAN": 0.49, "r²SCAN+rVV10": 0.52, "PBEsol": 0.62, "RPBE": 0.51}, "with zero-point energies": {"r²SCAN": 0.48, "r²SCAN+rVV10": 0.51, "PBEsol": 0.61, "RPBE": 0.5}}, "agreement": "r²SCAN, r²SCAN+rVV10, PBEsol and RPBE put the lowest static barrier from 0.49 to 0.62 eV, a spread of 27% of r²SCAN's value.", "diffusivity": {"log₁₀ D, with D in m²/s": {"100 °C": {"r²SCAN": -12.9, "r²SCAN+rVV10": -13.2, "PBEsol": -14.6, "RPBE": -13.1}, "400 °C": {"r²SCAN": -9.9, "r²SCAN+rVV10": -10.1, "PBEsol": -10.8, "RPBE": -10.0}, "800 °C": {"r²SCAN": -8.6, "r²SCAN+rVV10": -8.7, "PBEsol": -9.2, "RPBE": -8.6}}, "activation energy at 400 °C, eV": {"r²SCAN": 0.49, "r²SCAN+rVV10": 0.51, "PBEsol": 0.62, "RPBE": 0.5}, "log₁₀ D₀ at 400 °C, with D₀ in m²/s": {"r²SCAN": -6.2, "r²SCAN+rVV10": -6.2, "PBEsol": -6.2, "RPBE": -6.2}}, "log₁₀ of the permeability, in atoms m⁻¹ s⁻¹": {"under I₂": {"100 °C": {"r²SCAN": -89.4, "r²SCAN+rVV10": -90.2, "PBEsol": -93.5, "RPBE": -85.0}, "400 °C": {"r²SCAN": -41.4, "r²SCAN+rVV10": -41.8, "PBEsol": -43.6, "RPBE": -39.0}, "800 °C": {"r²SCAN": -19.1, "r²SCAN+rVV10": -19.4, "PBEsol": -20.5, "RPBE": -17.6}}, "under HI and H₂": {"100 °C": {"r²SCAN": -91.1, "r²SCAN+rVV10": -91.7, "PBEsol": -95.3, "RPBE": -86.2}, "400 °C": {"r²SCAN": -42.5, "r²SCAN+rVV10": -42.9, "PBEsol": -44.8, "RPBE": -39.9}, "800 °C": {"r²SCAN": -20.0, "r²SCAN+rVV10": -20.2, "PBEsol": -21.4, "RPBE": -18.3}}}}, "the lowest form, in r²SCAN": {"form": "The guest lies 0.72 Å from the nearest site, which is one of Pt. Site with no atom of its own within 0.7 Å: Pt (0.7 Å from the guest). An atom of Pt (2.4 Å from the guest) lies off the sites, or shares one.", "guest's nearest atoms' distances, Å": {"Pt": [2.4, 2.51, 2.51, 2.51, 2.51, 2.97, 2.97, 2.97, 2.97]}, "guest's Bader charge, e": 0.72, "guest's Bader volume, Å³": 15.6, "quanta of the guest's vibrations, meV": [19, 19, 29], "relaxation volume, Å³": 39.6, "strain energy of the fixed cell, eV": 0.8, "atoms around the guest (x y z from it, Å)": "Pt 0.00 0.00 2.40; Pt 0.00 -2.14 -1.32; Pt -2.14 0.00 -1.32; Pt 2.14 0.00 -1.32; Pt 0.00 2.14 -1.32; Pt -2.03 -2.03 0.77; Pt 2.03 -2.03 0.77; Pt -2.03 2.03 0.77; Pt 2.03 2.03 0.77; Pt 0.00 0.00 -3.25"}, "the highest saddle for travel in all three dimensions, in r²SCAN": {"on a hop in which": "the guest moves 2.04 Å, an atom of Pt moves 1.63 Å and an atom of Pt moves 1.63 Å", "form": "The guest lies 1.39 Å from the nearest site, which is one of Pt. Sites with no atom of their own within 0.7 Å: Pt (1.4 Å from the guest), Pt (1.4 Å from the guest). An atom of Pt (2.3 Å from the guest) lies off the sites, or shares one. An atom of Pt (2.3 Å from the guest) lies off the sites, or shares one.", "guest's nearest atoms' distances, Å": {"Pt": [2.35, 2.35, 2.56, 2.56, 2.56, 2.56]}, "guest's Bader charge, e": 0.81, "guest's Bader volume, Å³": 15.0, "quanta of the guest's vibrations, meV": [16, 19, 36], "relaxation volume, Å³": 40.6, "strain energy of the fixed cell, eV": 0.84, "atoms around the guest (x y z from it, Å)": "Pt -1.43 0.00 1.86; Pt 1.43 0.00 -1.86; Pt -1.10 -2.04 -1.09; Pt 1.10 -2.04 1.09; Pt -1.10 2.04 -1.09; Pt 1.10 2.04 1.09; Pt -3.02 0.00 -1.01; Pt 3.02 0.00 1.01; Pt -1.05 0.00 -3.07; Pt 1.05 0.00 3.07"}, "path": {"about": "These hops can be repeated without end, with any steps between forms that differ by under 0.35 Å, which are taken to have no barrier and aren't listed. Energies here are r²SCAN's with the quicker settings, which can be 0.1 eV or more off, over form A, which is the lowest. A form with no energy wasn't fully relaxed in DFT, and its shape may be a learned potential's.", "forms": {"A": {"energy, eV": 0.0, "form": "The guest lies 0.72 Å from the nearest site, which is one of Pt. Site with no atom of its own within 0.7 Å: Pt (0.7 Å from the guest). An atom of Pt (2.4 Å from the guest) lies off the sites, or shares one.", "guest's nearest atoms' distances, Å": {"Pt": [2.4, 2.51, 2.51, 2.51, 2.51, 2.97, 2.97, 2.97, 2.97]}}, "B": {"energy, eV": -0.06, "form": "The guest lies 1.97 Å from the nearest site, which is one of Pt.", "guest's nearest atoms' distances, Å": {"Pt": [2.42, 2.42, 2.42, 2.42, 2.42, 2.42]}}, "C": {"energy, eV": null, "form": "The guest is on a site of Pt, 0.58 Å from its centre. An atom of Pt (2.5 Å from the guest) lies off the sites, or shares one.", "guest's nearest atoms' distances, Å": {"Pt": [2.46, 2.56, 2.56, 2.56, 2.56, 2.91, 2.93, 2.93, 2.95]}}}, "hops": [{"from": "B", "to": "C", "top, eV": null, "note": "No saddle was shown to join these forms. The path is a learned potential's or a straight one, which DFT checked only by single points."}, {"from": "A", "to": "A", "in which": "the guest moves 2.04 Å, an atom of Pt moves 1.63 Å and an atom of Pt moves 1.63 Å", "top, eV": 0.44}, {"from": "C", "to": "B", "top, eV": null, "note": "No saddle was shown to join these forms. The path is a learned potential's or a straight one, which DFT checked only by single points."}]}, "notes_on_the_results": {"doubts": ["The fixed cell holds 0.80 eV of strain with the lowest interstitial, and in a larger one its energy would probably be lower by half of that or more.", "The fixed cell holds 0.84 eV of strain with the highest saddle, and in a larger one its energy would probably be lower by half of that or more.", "At a limiting saddle it's mostly the host's atoms that move, so its prefactor assumes a quantum of 20 meV for them."]}, "run_times": ["a perfect crystal, relaxed in r²SCAN in VASP, 3 runs (1 atoms): 50 to 105 s each on 32 vCPUs (AMD EPYC).", "a perfect crystal, relaxed in PBEsol in VASP, 2 runs (1 atoms): 38 to 56 s each on 32 vCPUs (AMD EPYC).", "a perfect crystal, relaxed in RPBE in VASP, 2 runs (1 atoms): 44 to 72 s each on 32 vCPUs (AMD EPYC).", "a perfect crystal, relaxed in r²SCAN+rVV10 in VASP, 2 runs (1 atoms): 81 to 87 s each on 32 vCPUs (AMD EPYC).", "a reference gas, relaxed in r²SCAN in VASP, with its vibrations, 3 runs (2 atoms): 191 to 381 s each on 16 vCPUs (AMD EPYC, Intel Xeon).", "a reference gas, relaxed in PBEsol in VASP, with its vibrations, 3 runs (2 atoms): 65 to 195 s each on 16 vCPUs (AMD EPYC).", "a reference gas, relaxed in RPBE in VASP, with its vibrations, 3 runs (2 atoms): 65 to 102 s each on 16 vCPUs (AMD EPYC).", "a reference gas, relaxed in r²SCAN+rVV10 in VASP, with its vibrations, 3 runs (2 atoms): 435 to 550 s each on 16 vCPUs (AMD EPYC, Intel Xeon).", "single points in r²SCAN and r²SCAN+rVV10 in VASP, with Bader charges by critic2, and r²SCAN's levels on the fine mesh, 6 runs (108 to 109 atoms): 2,286 to 6,635 s each on 32 vCPUs (AMD EPYC, Intel Xeon).", "a PBEsol single point in VASP, on the coarse mesh, 6 runs (108 to 109 atoms): 706 to 1,098 s each on 16 vCPUs (AMD EPYC, Intel Xeon).", "a RPBE single point in VASP, on the coarse mesh, 6 runs (108 to 109 atoms): 728 to 858 s each on 16 vCPUs (AMD EPYC, Intel Xeon).", "a search for forms and paths with the learned potential PET-OMat-S 1.0, which only proposes structures (109 atoms): 420 s on 8 vCPUs (AMD EPYC).", "a search for forms and paths with the learned potential PET-MAD-S 1.6, which only proposes structures (109 atoms): 1,452 s on 8 vCPUs (Intel Xeon).", "the choice of the next runs, with any further paths from the learned potential PET-OMat-S 1.0, 7 runs: 2 to 169 s each on 4 vCPUs (AMD EPYC, Intel Xeon).", "a r²SCAN single point in VASP, to screen a proposed structure, 23 runs (109 atoms): 648 to 3,858 s each on 16 vCPUs (AMD EPYC, Intel Xeon).", "a r²SCAN relaxation in VASP, with the guest's force constants, 4 runs (109 atoms): 3,902 to 8,203 s each on 32 vCPUs (AMD EPYC, Intel Xeon).", "a r²SCAN search for a saddle in VASP, with the guest's force constants and a descent to its ends, 3 runs (109 atoms): 8,321 to 13,626 s each on 32 vCPUs (AMD EPYC, Intel Xeon).", "PBEsol single points in VASP, with and without spin, 2 runs (109 atoms): 1,443 to 2,067 s each on 16 vCPUs (Intel Xeon)."]}